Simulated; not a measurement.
{"formula": "SrSc5In3", "space_group": "P6_3/mcm", "property": "orbital make-up of the electronic states", "method": {"name": "r²SCAN, with Löwdin's projections of the states", "program": "our DFT code", "known_error": "In our tests on 61 crystals, our DFT code and VASP agreed within 0.05 eV on a centre and 1 point on a share nine times in ten, but another choice of orbitals often changes a share by 10 to 60% of itself, and typically moves a centre by 0.1 eV, or by 0.3 for an early metal's d and 0.7 for a metal's p."}, "notes": ["Our DFT code projects the states on free atoms' orbitals, made orthogonal by Löwdin's method, and our own script averages over energy, so counts and shares are approximate.", "A shell's centre is the mean energy of the middle 80% of its filled states, over all its element's atoms, and its marks are the means around their 10% and 90% points. Its count includes its share of the bonds, so a formally empty shell has one too.", "Energies are from the Fermi level, and states are counted down to −17 eV. A shell may have gaps between its marks, so its centre is a mean and needn't be a level. Weight in a distant band can pull a mark far out, and the centre too.", "Densities of states are of both spins, and are converged to about 5%, except beside narrow peaks and in dips. Those at the Fermi level are averaged over about 0.1 eV, so beside a steep edge they take in its tail.", "The rest of the states lies in shells that aren't named, such as most elements' outer s, or in no orbital, as between the atoms. Most metals' empty p shells aren't projected on, so their neighbours' counts and shares take in part of that weight.", "The empty d shell of Sr is projected on for the shares, and not for the counts.", "The d shells of Sr and Sc are wide enough to take in part of the neighbours' states, so their weight in the filled states and at the Fermi level can be too high.", "These states are calculated without spin–orbit coupling, which would split In 5p.", "The remaining notes are on the crystal's structure and ground state.", "r²SCAN can give a metal moments that are too large, or that the real one lacks, and can choose the wrong order."], "caution": "The crystal's structure or ground state is in some doubt; see the notes after the results.", "structure": {"cell": {"a": 8.913, "c": 6.516}, "sites": [["Sc", "4d", "1/3", "2/3", 0], ["Sc", "6g", 0.3398, 0, 0.25], ["Sr", "2b", 0, 0, 0], ["In", "6g", 0.6608, 0, 0.25]], "relaxed_in": "r²SCAN", "starting_structure": "a guess, made by putting other elements into a known structure and scaling its cell"}, "values": {"filled_shells": {"Sc 3d": {"electrons_per_atom": 1.8, "centre_eV": -1.15, "lower_mark_eV": -3.8, "upper_mark_eV": -0.2}, "In 5s": {"electrons_per_atom": 1.3, "centre_eV": -5.71, "lower_mark_eV": -6.7, "upper_mark_eV": -3.7}, "In 5p": {"electrons_per_atom": 3.0, "centre_eV": -1.69, "lower_mark_eV": -3.4, "upper_mark_eV": -0.6}}, "states_at_the_fermi_level_per_eV_per_atom": 0.75, "mean_states_per_eV_per_atom_in_ranges_from_the_fermi_level": {"−1.5 to 0 eV": 0.87, "−0.3 to 0 eV": 0.69, "0 to 0.3 eV": 0.77, "0 to 1.5 eV": 1.05}, "shares_at_the_fermi_level_percent": {"Sc 3d": 80, "In 5p": 7, "Sr 4d": 6, "the rest": 6}, "states_at_the_fermi_level_per_eV_per_atom_of_its_element": {"Sc 3d": 1.09, "Sr 4d": 0.42, "In 5s": 0.005, "In 5p": 0.15}}, "ground_state": {"method": "r²SCAN", "program": "our DFT code", "energy_above_hull_meV_per_atom": 108, "magnetic_order": "ferromagnetic", "kind_of_order_is_decided_in_this_method": false}, "notes_on_the_results": {"notes": ["Within 1.5 eV of the Fermi level the density of states, per eV and atom and averaged over about 0.1 eV, is highest (1.62) at the upper end of that range. Within 1.5 eV of the Fermi level it is lowest (0.57) at −0.35 eV.", "The remaining notes are on the crystal's structure and ground state.", "The magnetic order is undecided, since the lowest states are too close to rank with confidence."]}, "run_times": {"this_property": ["Our DFT code, r²SCAN single point with density of states, 2 runs (18 atoms, 150 k-points, 810-point k-mesh for the density of states, spin-polarised): 75 s to 3.6 min each on 16 vCPUs.", "Of these, the runs added for the analysis of the shells (methods run: r²SCAN) used 57 vCPU-minutes.", "Of these, the runs added for the analysis of the Fermi level (methods run: r²SCAN) used 20 vCPU-minutes.", "A calculation may also rest on runs that weren't added for it."]}}